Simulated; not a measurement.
{"material": "P-3m1 CaCd₂As₂(0001) on R-3m CaCN₂(01-12)", "family": "junctions of semiconductors and insulators", "design": {"substrate": "CaCN2", "film": "CaCd2As2", "fit": 1}, "method": "One abrupt interface between two stoichiometric slabs in vacuum, at 0 K, with the film strained to the substrate. Indices are on the axes of each space group's standard setting. Each crystal was relaxed beforehand in r²SCAN+rVV10 in VASP. The learned potential PET-MAD ranked its faces and endings, and with D3 chose the arrangement, and but for magnetic metals and some other magnets set the film's thinning and inner displacements and each slab's far face, which DFT holds as they are. r²SCAN+rVV10 in our DFT code (PAW, 480 eV, dipole correction) relaxed up to 6 Å on each side of the interface, and the same atoms of each slab alone, for up to three pairs of endings. The values are those of the pair with the highest work of separation less the cost of its two cuts, which is the potential's less what the bare slabs gain in DFT. Band edges are those of the unstrained bulk crystals in HSE06, plus any spin–orbit shift from r²SCAN in VASP, lined up by the atoms' potentials in each slab's middle, and followed to the interface along any field there.", "check_against_measurements": {"summary": "The valence offsets were compared with published measurements on 103 pairs, whatever face was measured, and the conduction offsets on 40, many of them derived from measured gaps. They were 0.91 and 0.93 eV off (root mean square). Half of the valence offsets were within 0.38 eV, but 19 missed by over 1 eV, and the worst by 3.9 eV. Sorted afterwards, those with a face that is said to be made neutral by a partly filled plane, or with a warning of a field, did no better than predicting no change, and those with a gap of over 6 eV were about 1.2 eV off. The work and the dipole are unchecked. About a fifth of the library was added after this comparison: most of its magnets, ordered alloys and semimetals, every crystal of over 24 atoms, and those with Pr, Nd or a noble gas.", "properties": {"valence offset": {"bar": "missed, with a mean error in a change of 0.92 eV, against a bar of 0.35 and 1.76 for predicting no change", "least_change_taken_as_resolved": "0.95 eV"}, "conduction offset": {"bar": "missed, with a mean error in a change of 0.70 eV, against a bar of 0.35 and 1.42 for predicting no change", "least_change_taken_as_resolved": "0.95 eV"}}}, "known_limit": "Our DFT code often warns that a k-mesh, which is shifted off Γ, lacks the crystal's symmetry. For 107 bulk crystals with that warning, the HSE06 gaps were within 0.1 eV of VASP's. Its effect on the slabs is untested.", "warnings": ["Nothing tests how far the two crystals would react in time, or whether this interface could be grown. Other faces, endings or oxygen contents can give very different values."], "substrate": {"formula": "CaCN2", "space_group": "R-3m", "lattice_lengths_A": [3.667, 3.667, 14.834], "face": "(01-12)", "cells_in_the_ending": 1, "outer_planes_before_relaxing": "N, CaC at 0.5 Å, N at 1.0 Å, N at 2.9 Å", "on_the_relaxed_bare_face": "each element's outermost atom lies at a depth of 0.0 Å for N, 0.4 Å for C and 0.4 Å for Ca", "hse06_gap_eV": 4.85, "r2scan_rvv10_gap_without_spin_orbit_coupling_eV": 3.92, "spin_orbit_coupling_included": false, "bare_ionisation_energy_eV": 5.4, "bare_electron_affinity_eV": 0.55}, "film": {"formula": "CaCd2As2", "space_group": "P-3m1", "lattice_lengths_A": [4.398, 4.398, 7.155], "face": "(0001)", "cells_in_the_ending": 1, "outer_planes_before_relaxing": "Cd, As at 0.9 Å, Ca at 2.6 Å", "on_the_relaxed_bare_face": "each element's outermost atom lies at a depth of 0.0 Å for Cd, 0.7 Å for As and 2.5 Å for Ca", "note": "The lattice lengths are the unstrained crystal's, and the bare levels the strained film's.", "hse06_gap_eV": 0.91, "r2scan_rvv10_gap_without_spin_orbit_coupling_eV": 0.77, "spin_orbit_coupling_included": true, "bare_ionisation_energy_eV": 3.9, "bare_electron_affinity_eV": 2.99}, "fit": "5 cells of CaCd₂As₂(0001) on 4 of CaCN₂(01-12), with [1-100] along [2-1-10], in 78.9 Å² and 212 atoms; the film is strained by −2.1% and −3.7% in the plane and +2.1% along its normal", "values": {"valence_offset_eV": 2.27, "conduction_offset_eV": -1.67, "work_of_separation_J_per_m2": 0.69, "shortest_distance_across_A": 2.37, "interface_dipole_eV": 0.77, "alignment": "straddling (type I), with the lower conduction edge in CaCd₂As₂ and the higher valence edge in CaCd₂As₂"}, "standard_errors": {}, "definitions": {"valence_offset_eV": "The film's valence edge less the substrate's.", "conduction_offset_eV": "The film's conduction edge less the substrate's.", "work_of_separation_J_per_m2": "The energy to part the interface into two relaxed slabs, with the film still strained.", "shortest_distance_across_A": "The shortest distance between an atom of the substrate and one of the film.", "interface_dipole_eV": "How far joining raises the film's levels against the substrate's, from where a common vacuum level puts them."}, "search": ["the learned potential PET-MAD, with D3's dispersion, relaxed 32 placings, and has a work of separation of 0.77 J/m² for this one", "CaCN₂ ends, before relaxing and in one cell of its face, in N, CaC at 0.5 Å, N at 1.0 Å, N at 2.9 Å", "CaCd₂As₂ ends, before relaxing and in one cell of its face, in Cd, As at 0.9 Å, Ca at 2.6 Å"], "other_endings": [], "bonding": "shortest distance across 2.37 Å (Cd–N, the film's atom first); contacts within 1.17 times their covalent radii and 0.7 Å of both atoms' shortest: Cd–N 3.8 per nm² at 2.37–2.49 Å, As–Ca 1.3 per nm² at 3.29 Å, Cd–Ca 3.8 per nm² at 3.41–3.59 Å", "structure": {"cell_A": [[-7.334, 0.0, 0.0], [-3.667, -10.758, 0.0], [0.0, 0.0, 61.44]], "symbols": "N Ca C N N Ca C N N Ca C N N Ca C N N Ca C N N Ca C N N Ca C N N Ca C N N Ca C N N Ca C N N Ca C N N Ca C N N Ca C N N Ca C N N Ca C N N Ca C N N Ca C N N Ca C N N Ca C N N Ca C N N Ca C N N Ca C N N Ca C N N Ca C N N Ca C N N Ca C N N Ca C N N Ca C N Cd As Ca As Cd Cd As Ca As Cd Cd As Ca As Cd Cd As Ca As Cd Cd As Ca As Cd Cd As Ca As Cd Cd As Ca As Cd Cd As Ca As Cd Cd As Ca As Cd Cd As Ca As Cd Cd As Ca As Cd Cd As Ca As Cd Cd As Ca As Cd Cd As Ca As Cd Cd As Ca As Cd Cd As Ca As Cd Cd As Ca As Cd Cd As Ca As Cd Cd As Ca As Cd Cd As Ca As Cd", "substrate_atoms": 112, "positions_from_the_learned_potential_A": [[-5.5, -3.7, 6.96], [-7.33, -2.23, 7.4], [-5.5, -4.86, 7.32], [-5.5, -0.65, 7.71], [-7.33, -2.41, 9.8], [-5.5, -0.86, 10.22], [-7.33, -3.55, 10.26], [-3.67, -4.68, 10.72], [-5.5, -1.18, 12.68], [-7.33, -5.0, 13.17], [-5.5, -2.31, 13.17], [-5.5, -3.44, 13.65], [-7.33, -5.31, 15.6], [-5.5, -3.75, 16.08], [-7.33, -1.06, 16.08], [-3.67, -2.19, 16.57], [-5.5, -4.06, 18.52], [-7.33, -2.5, 19.0], [-5.5, -5.19, 19.0], [-5.5, -0.94, 19.49], [-7.34, -2.79, 21.49], [-5.51, -1.22, 21.92], [-7.36, -3.91, 21.98], [-3.61, -5.05, 22.47], [-5.46, -1.47, 24.57], [-7.32, -5.16, 24.89], [-5.43, -2.62, 24.98], [-5.42, -3.79, 25.36], [-1.83, -3.7, 6.96], [-3.66, -2.23, 7.4], [-1.83, -4.86, 7.32], [-1.83, -0.65, 7.71], [-3.67, -2.41, 9.8], [-1.83, -0.86, 10.22], [-3.67, -3.55, 10.26], [-7.33, -4.68, 10.72], [-1.83, -1.18, 12.68], [-3.67, -5.0, 13.17], [-1.83, -2.31, 13.17], [-1.83, -3.44, 13.65], [-3.67, -5.31, 15.6], [-1.83, -3.75, 16.08], [-3.67, -1.06, 16.08], [-7.33, -2.19, 16.57], [-1.83, -4.06, 18.52], [-3.67, -2.5, 19.0], [-1.83, -5.19, 19.0], [-1.83, -0.94, 19.49], [-3.68, -2.8, 21.49], [-1.84, -1.2, 21.86], [-3.64, -3.92, 21.98], [-7.37, -5.03, 22.47], [-1.91, -1.39, 24.29], [-3.63, -5.29, 24.87], [-1.9, -2.52, 24.76], [-1.87, -3.64, 25.27], [-5.5, -9.08, 6.96], [-7.33, -7.61, 7.4], [-5.5, -10.24, 7.32], [-5.5, -6.03, 7.71], [-7.33, -7.79, 9.8], [-5.5, -6.23, 10.22], [-7.33, -8.93, 10.26], [-3.67, -10.06, 10.72], [-5.5, -6.56, 12.68], [-7.33, -10.38, 13.17], [-5.5, -7.69, 13.17], [-5.5, -8.82, 13.65], [-7.33, -10.69, 15.6], [-5.5, -9.13, 16.08], [-7.33, -6.44, 16.08], [-3.67, -7.57, 16.57], [-5.5, -9.44, 18.52], [-7.33, -7.88, 19.0], [-5.5, -10.57, 19.0], [-5.5, -6.32, 19.49], [-7.33, -8.12, 21.49], [-5.49, -6.56, 21.92], [-7.34, -9.27, 21.91], [-3.68, -10.44, 22.39], [-5.51, -6.76, 24.39], [-7.34, -10.56, 24.71], [-5.5, -7.92, 24.78], [-5.49, -9.08, 25.16], [-9.17, -9.08, 6.96], [-3.66, -7.61, 7.4], [-9.16, -10.24, 7.32], [-9.16, -6.03, 7.71], [-3.67, -7.79, 9.8], [-9.17, -6.23, 10.22], [-3.67, -8.93, 10.26], [-7.33, -10.06, 10.72], [-9.17, -6.56, 12.68], [-3.67, -10.38, 13.17], [-9.17, -7.69, 13.17], [-9.17, -8.82, 13.65], [-3.67, -10.69, 15.6], [-9.17, -9.13, 16.08], [-3.67, -6.44, 16.08], [-7.33, -7.57, 16.57], [-9.17, -9.44, 18.52], [-3.67, -7.88, 19.0], [-9.17, -10.57, 19.0], [-9.17, -6.32, 19.49], [-3.65, -8.15, 21.52], [-9.15, -6.59, 21.89], [-3.66, -9.3, 21.96], [-7.35, -10.42, 22.33], [-9.07, -6.75, 24.95], [-3.71, -10.7, 24.83], [-9.17, -7.99, 24.87], [-9.25, -9.19, 24.8], [-4.06, -2.54, 54.48], [-5.26, -0.39, 53.81], [-2.82, -0.39, 51.99], [-4.04, -2.54, 50.27], [-5.24, -0.39, 49.31], [-4.05, -2.55, 47.41], [-5.26, -0.39, 46.43], [-2.82, -0.39, 44.71], [-4.04, -2.54, 42.99], [-5.24, -0.39, 42.0], [-4.05, -2.55, 40.11], [-5.26, -0.39, 39.12], [-2.82, -0.39, 37.4], [-4.04, -2.54, 35.69], [-5.24, -0.39, 34.7], [-4.05, -2.55, 32.8], [-5.27, -0.39, 31.85], [-2.76, -0.35, 30.13], [-3.97, -2.5, 28.65], [-5.25, -0.45, 27.81], [-7.73, -4.7, 54.48], [-1.6, -2.54, 53.81], [-6.49, -2.54, 51.99], [-7.71, -4.7, 50.27], [-1.58, -2.54, 49.31], [-7.72, -4.7, 47.41], [-1.59, -2.54, 46.43], [-6.48, -2.54, 44.71], [-7.7, -4.7, 42.99], [-1.58, -2.54, 42.0], [-7.72, -4.7, 40.11], [-1.59, -2.54, 39.12], [-6.48, -2.54, 37.4], [-7.7, -4.7, 35.69], [-1.58, -2.54, 34.7], [-7.72, -4.7, 32.8], [-1.6, -2.54, 31.87], [-6.54, -2.56, 30.13], [-7.7, -4.79, 28.44], [-1.65, -2.75, 27.49], [-7.73, -9.0, 54.48], [-8.93, -6.85, 53.81], [-6.49, -6.85, 51.99], [-7.71, -9.0, 50.27], [-8.91, -6.85, 49.31], [-7.72, -9.0, 47.41], [-8.93, -6.85, 46.43], [-6.48, -6.85, 44.71], [-7.7, -9.0, 42.99], [-8.91, -6.85, 42.0], [-7.72, -9.0, 40.11], [-8.93, -6.85, 39.12], [-6.48, -6.85, 37.4], [-7.7, -9.0, 35.69], [-8.91, -6.85, 34.7], [-7.72, -9.0, 32.8], [-8.92, -6.86, 31.86], [-6.46, -6.87, 30.09], [-7.7, -9.02, 28.39], [-8.93, -6.9, 27.48], [-4.06, -6.85, 54.48], [-5.26, -4.7, 53.81], [-2.82, -4.69, 51.99], [-4.04, -6.85, 50.27], [-5.24, -4.7, 49.31], [-4.05, -6.85, 47.41], [-5.26, -4.7, 46.43], [-2.82, -4.7, 44.71], [-4.04, -6.85, 42.99], [-5.24, -4.7, 42.0], [-4.05, -6.85, 40.11], [-5.26, -4.7, 39.12], [-2.82, -4.7, 37.4], [-4.04, -6.85, 35.69], [-5.24, -4.7, 34.7], [-4.05, -6.85, 32.8], [-5.27, -4.7, 31.87], [-2.81, -4.73, 30.15], [-4.07, -6.73, 28.26], [-5.28, -4.46, 27.62], [-0.39, -0.39, 54.48], [-5.26, -9.0, 53.81], [-10.15, -9.0, 51.99], [-0.37, -0.39, 50.27], [-5.24, -9.0, 49.31], [-0.39, -0.39, 47.41], [-5.26, -9.0, 46.43], [-10.15, -9.0, 44.71], [-0.37, -0.39, 42.99], [-5.24, -9.0, 42.0], [-0.39, -0.39, 40.11], [-5.26, -9.0, 39.12], [-10.15, -9.0, 37.4], [-0.37, -0.39, 35.69], [-5.24, -9.0, 34.7], [-0.39, -0.39, 32.8], [-5.25, -8.99, 31.85], [-10.18, -8.95, 30.04], [-0.44, -0.46, 28.12], [-5.25, -8.93, 27.48]], "relaxed_positions_A": [[-5.5, -3.7, 6.96], [-7.33, -2.23, 7.4], [-5.5, -4.86, 7.32], [-5.5, -0.65, 7.71], [-7.33, -2.41, 9.8], [-5.5, -0.86, 10.22], [-7.33, -3.55, 10.26], [-3.67, -4.68, 10.72], [-5.5, -1.18, 12.68], [-7.33, -5.0, 13.17], [-5.5, -2.31, 13.17], [-5.5, -3.44, 13.65], [-7.33, -5.31, 15.6], [-5.5, -3.75, 16.08], [-7.33, -1.06, 16.08], [-3.67, -2.19, 16.57], [-5.5, -4.06, 18.52], [-7.33, -2.5, 19.0], [-5.5, -5.19, 19.0], [-5.5, -0.94, 19.49], [-7.34, -2.78, 21.44], [-5.5, -1.23, 21.93], [-7.34, -3.91, 21.91], [-3.63, -5.06, 22.41], [-5.46, -1.47, 24.47], [-7.34, -5.19, 24.83], [-5.44, -2.64, 24.84], [-5.43, -3.81, 25.19], [-1.83, -3.7, 6.96], [-3.66, -2.23, 7.4], [-1.83, -4.86, 7.32], [-1.83, -0.65, 7.71], [-3.67, -2.41, 9.8], [-1.83, -0.86, 10.22], [-3.67, -3.55, 10.26], [-7.33, -4.68, 10.72], [-1.83, -1.18, 12.68], [-3.67, -5.0, 13.17], [-1.83, -2.31, 13.17], [-1.83, -3.44, 13.65], [-3.67, -5.31, 15.6], [-1.83, -3.75, 16.08], [-3.67, -1.06, 16.08], [-7.33, -2.19, 16.57], [-1.83, -4.06, 18.52], [-3.67, -2.5, 19.0], [-1.83, -5.19, 19.0], [-1.83, -0.94, 19.49], [-3.68, -2.8, 21.44], [-1.85, -1.22, 21.86], [-3.65, -3.93, 21.92], [-7.34, -5.04, 22.39], [-1.91, -1.39, 24.25], [-3.62, -5.32, 24.83], [-1.9, -2.54, 24.66], [-1.87, -3.68, 25.11], [-5.5, -9.08, 6.96], [-7.33, -7.61, 7.4], [-5.5, -10.24, 7.32], [-5.5, -6.03, 7.71], [-7.33, -7.79, 9.8], [-5.5, -6.23, 10.22], [-7.33, -8.93, 10.26], [-3.67, -10.06, 10.72], [-5.5, -6.56, 12.68], [-7.33, -10.38, 13.17], [-5.5, -7.69, 13.17], [-5.5, -8.82, 13.65], [-7.33, -10.69, 15.6], [-5.5, -9.13, 16.08], [-7.33, -6.44, 16.08], [-3.67, -7.57, 16.57], [-5.5, -9.44, 18.52], [-7.33, -7.88, 19.0], [-5.5, -10.57, 19.0], [-5.5, -6.32, 19.49], [-7.32, -8.14, 21.45], [-5.49, -6.57, 21.91], [-7.33, -9.29, 21.87], [-3.68, -10.46, 22.32], [-5.53, -6.76, 24.33], [-7.34, -10.57, 24.72], [-5.5, -7.94, 24.67], [-5.47, -9.11, 25.03], [-9.17, -9.08, 6.96], [-3.66, -7.61, 7.4], [-9.16, -10.24, 7.32], [-9.16, -6.03, 7.71], [-3.67, -7.79, 9.8], [-9.17, -6.23, 10.22], [-3.67, -8.93, 10.26], [-7.33, -10.06, 10.72], [-9.17, -6.56, 12.68], [-3.67, -10.38, 13.17], [-9.17, -7.69, 13.17], [-9.17, -8.82, 13.65], [-3.67, -10.69, 15.6], [-9.17, -9.13, 16.08], [-3.67, -6.44, 16.08], [-7.33, -7.57, 16.57], [-9.17, -9.44, 18.52], [-3.67, -7.88, 19.0], [-9.17, -10.57, 19.0], [-9.17, -6.32, 19.49], [-3.66, -8.16, 21.47], [-9.15, -6.61, 21.95], [-3.67, -9.31, 21.9], [-7.34, -10.44, 22.3], [-9.09, -6.77, 24.54], [-3.7, -10.71, 24.8], [-9.17, -8.0, 24.62], [-9.24, -9.21, 24.71], [-4.07, -2.58, 54.41], [-5.28, -0.43, 53.74], [-2.84, -0.43, 51.91], [-4.05, -2.58, 50.2], [-5.26, -0.43, 49.24], [-4.07, -2.58, 47.34], [-5.28, -0.43, 46.35], [-2.83, -0.43, 44.63], [-4.05, -2.58, 42.92], [-5.26, -0.43, 41.93], [-4.07, -2.58, 40.03], [-5.28, -0.43, 39.05], [-2.83, -0.43, 37.33], [-4.05, -2.58, 35.61], [-5.26, -0.43, 34.63], [-4.07, -2.58, 32.73], [-5.28, -0.42, 31.74], [-2.78, -0.4, 30.05], [-4.0, -2.54, 28.49], [-5.27, -0.5, 27.65], [-7.74, -4.73, 54.41], [-1.61, -2.58, 53.74], [-6.5, -2.58, 51.91], [-7.72, -4.73, 50.2], [-1.59, -2.58, 49.24], [-7.74, -4.73, 47.34], [-1.61, -2.58, 46.35], [-6.5, -2.58, 44.63], [-7.72, -4.73, 42.92], [-1.59, -2.58, 41.93], [-7.74, -4.73, 40.03], [-1.61, -2.58, 39.05], [-6.5, -2.58, 37.33], [-7.72, -4.73, 35.61], [-1.59, -2.58, 34.63], [-7.74, -4.73, 32.73], [-1.61, -2.58, 31.76], [-6.53, -2.6, 30.06], [-7.72, -4.84, 28.29], [-1.64, -2.77, 27.42], [-7.74, -9.04, 54.41], [-8.95, -6.89, 53.74], [-6.5, -6.88, 51.91], [-7.72, -9.04, 50.2], [-8.93, -6.88, 49.24], [-7.74, -9.04, 47.34], [-8.94, -6.88, 46.35], [-6.5, -6.89, 44.63], [-7.72, -9.04, 42.92], [-8.93, -6.88, 41.93], [-7.74, -9.04, 40.03], [-8.94, -6.88, 39.05], [-6.5, -6.89, 37.33], [-7.72, -9.04, 35.61], [-8.93, -6.88, 34.63], [-7.74, -9.04, 32.73], [-8.94, -6.9, 31.75], [-6.47, -6.91, 30.01], [-7.71, -9.08, 28.25], [-8.93, -6.97, 27.41], [-4.07, -6.89, 54.41], [-5.28, -4.73, 53.74], [-2.84, -4.73, 51.91], [-4.05, -6.88, 50.2], [-5.26, -4.73, 49.24], [-4.07, -6.89, 47.34], [-5.28, -4.73, 46.35], [-2.83, -4.73, 44.63], [-4.05, -6.88, 42.92], [-5.26, -4.73, 41.93], [-4.07, -6.89, 40.03], [-5.28, -4.73, 39.05], [-2.83, -4.73, 37.33], [-4.05, -6.88, 35.61], [-5.26, -4.73, 34.63], [-4.07, -6.89, 32.73], [-5.28, -4.74, 31.76], [-2.83, -4.77, 30.05], [-4.08, -6.77, 28.06], [-5.3, -4.5, 27.51], [-0.41, -0.43, 54.41], [-5.28, -9.04, 53.74], [-10.17, -9.03, 51.91], [-0.39, -0.43, 50.2], [-5.26, -9.04, 49.24], [-0.4, -0.43, 47.34], [-5.28, -9.04, 46.35], [-10.16, -9.04, 44.63], [-0.38, -0.43, 42.92], [-5.26, -9.04, 41.93], [-0.4, -0.43, 40.03], [-5.28, -9.04, 39.05], [-10.16, -9.04, 37.33], [-0.38, -0.43, 35.61], [-5.26, -9.04, 34.63], [-0.4, -0.43, 32.73], [-5.26, -9.03, 31.74], [-10.18, -9.01, 29.98], [-0.45, -0.5, 28.01], [-5.26, -8.98, 27.39]], "largest_force_eV_per_A": 0.079}, "run_times": ["structure search with the learned potential PET-MAD and D3 (212 atoms): 811 s on 16 vCPUs (AMD EPYC).", "r²SCAN+rVV10 potentials and edges of a bulk crystal in our DFT code, 2 runs (4 to 5 atoms): 4 to 5 s each on 16 vCPUs (AMD EPYC).", "HSE06 band edges of a bulk crystal in our DFT code, 2 runs (4 to 5 atoms): 8 to 9 s each on 16 vCPUs (AMD EPYC, Intel Xeon).", "r²SCAN+rVV10 relaxation of a slab in our DFT code, 3 runs (100 to 212 atoms): 77 to 2,394 s each on 16 vCPUs (Intel Xeon).", "r²SCAN+rVV10 single point of a slab in our DFT code, 3 runs (100 to 212 atoms): 60 to 335 s each on 16 vCPUs (AMD EPYC)."]}